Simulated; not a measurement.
{"formula": "Nb3Ag", "space_group": "Cmmm", "property": "plasma frequency and Fermi velocity", "method": {"name": "r²SCAN", "program": "The DFT code and BoltzTraP2 26.3.1", "known_error": "In our tests on 28 metals, its plasma frequencies missed the measured ones by 13% in the median and were mostly too high, most of all in the magnets Fe and FeSn, at 1.7 and 2.6 times the measured."}, "notes": ["BoltzTraP2 interpolated the bands from 1263 irreducible k-points. The sums over the Fermi surface are at 300 K, without spin–orbit coupling. The plasma frequency is Drude's, unscreened. All electrons are taken to have one mean free path λ, which isn't calculated. Correlations that make electrons heavier are left out."], "structure": {"cell": {"a": 3.378, "b": 4.41, "c": 9.532}, "sites": [["Nb", "2a", 0, 0, 0], ["Nb", "4l", 0, 0.5, 0.2475], ["Ag", "2d", 0, 0, 0.5]], "relaxed_in": "r²SCAN", "starting_structure": "a guess, made by putting other elements into another crystal's structure, and relaxing or resizing it with learned potentials"}, "values": {"plasma_frequency_eV": 5.62, "rms_fermi_velocity_1e5_m_per_s": 5.75, "resistivity_times_mean_free_path_1e-16_ohm_m2": 9.68, "lowest_plasma_frequency_eV": 4.16, "highest_plasma_frequency_eV": 6.48, "resistivity_times_mean_free_path_along_best_axis_1e-16_ohm_m2": 6.74, "resistivity_times_mean_free_path_along_worst_axis_1e-16_ohm_m2": 18.6}, "ground_state": {"method": "r²SCAN", "program": "dft", "energy_above_hull_meV_per_atom": 66, "magnetic_order": "none"}, "notes_on_the_results": {"notes": ["The plasma frequency is 6.48 eV along a, 5.95 along b and 4.16 along c, with a root mean square of 5.62. On their own k-mesh, these sums have 0.65 states per eV and atom at the Fermi level.", "The resistivity times λ is 6.74 × 10⁻¹⁶ Ω m² along a, 9.29 along b and 18.6 along c, with a harmonic mean of 9.68."]}, "run_times": {"this_property": ["r²SCAN single point with band energies, 4 runs (4 atoms, 576 k-points): from 11 s (bands at 210 k-points) to 15 s (bands at 320 k-points) on 4 vCPUs (AMD EPYC), summing to 53 s.", "r²SCAN single point with band energies (4 atoms, 576 k-points, bands at 1,263 k-points): 13 s on 16 vCPUs (AMD EPYC).", "BoltzTraP2, band interpolation and Boltzmann transport, 3 runs (4 atoms, 5 bands): from 13 s (210 irreducible k-points) to 13 s (1,263 irreducible k-points) on 4 vCPUs (AMD EPYC), summing to 39 s.", "Together these used 9.6 vCPU-minutes."]}}